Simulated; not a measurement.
{"formula": "La2RhIrGe2", "space_group": "Pmc2_1", "property": "orbital make-up of the electronic states", "method": {"name": "r²SCAN, with Löwdin's projections of the states", "program": "our DFT code", "known_error": "In our tests on 61 crystals, our DFT code and VASP agreed within 0.05 eV on a centre and 1 point on a share nine times in ten, but another choice of orbitals often changes a share by 10 to 60% of itself, and typically moves a centre by 0.1 eV, or by 0.3 for an early metal's d and 0.7 for a metal's p."}, "notes": ["Our DFT code projects the states on free atoms' orbitals, made orthogonal by Löwdin's method, and our own script averages over energy, so counts and shares are approximate.", "A shell's centre is the mean energy of the middle 80% of its filled states, over all its element's atoms, and its marks are the means around their 10% and 90% points. Its count includes its share of the bonds, so a formally empty shell has one too.", "Energies are from the Fermi level, and states are counted down to −12 eV, or −17 for La 5d, Ge 4s and Ge 4p. A shell may have gaps between its marks, so its centre is a mean and needn't be a level. Weight in a distant band can pull a mark far out, and the centre too.", "Densities of states are of both spins, and are converged to about 5%, except beside narrow peaks and in dips. Those at the Fermi level are averaged over about 0.1 eV, so beside a steep edge they take in its tail.", "The rest of the states lies in shells that aren't named, such as most elements' outer s, or in no orbital, as between the atoms. Most metals' empty p shells aren't projected on, so their neighbours' counts and shares take in part of that weight.", "The d shell of La is wide enough to take in part of the neighbours' states, so its weight in the filled states and at the Fermi level can be too high.", "The f shell of La is empty in the free atom, so its count is mixed in from other states, and its weight in the filled states and at the Fermi level depends much on the projection.", "These states are calculated without spin–orbit coupling, which would split Ir 5d."], "values": {"filled_shells": {"La 5d": {"electrons_per_atom": 2.2, "centre_eV": -2.66, "lower_mark_eV": -7.3, "upper_mark_eV": -0.5}, "La 4f": {"electrons_per_atom": 0.2, "centre_eV": -1.92, "lower_mark_eV": -4.4, "upper_mark_eV": -0.3}, "Rh 4d": {"electrons_per_atom": 8.3, "centre_eV": -2.43, "lower_mark_eV": -3.8, "upper_mark_eV": -1.1}, "Ir 5d": {"electrons_per_atom": 8.0, "centre_eV": -2.66, "lower_mark_eV": -4.2, "upper_mark_eV": -1.2}, "Ge 4s": {"electrons_per_atom": 1.4, "centre_eV": -8.9, "lower_mark_eV": -9.5, "upper_mark_eV": -5.2}, "Ge 4p": {"electrons_per_atom": 2.7, "centre_eV": -3.02, "lower_mark_eV": -4.8, "upper_mark_eV": -0.5}}, "states_at_the_fermi_level_per_eV_per_atom": 0.51, "mean_states_per_eV_per_atom_in_ranges_from_the_fermi_level": {"−1.5 to 0 eV": 0.63, "−0.3 to 0 eV": 0.48, "0 to 0.3 eV": 0.56, "0 to 1.5 eV": 0.51}, "shares_at_the_fermi_level_percent": {"Ge 4p": 28, "La 5d": 28, "Ir 5d": 14, "Rh 4d": 14, "La 4f": 5, "Ge 4s": 2, "the rest": 9}, "states_at_the_fermi_level_per_eV_per_atom_of_its_element": {"La 5d": 0.42, "La 4f": 0.075, "Rh 4d": 0.43, "Ir 5d": 0.43, "Ge 4s": 0.029, "Ge 4p": 0.44}}, "structure": {"cell": {"a": 4.58, "b": 7.372, "c": 7.378}, "sites": [["La", "2a", 0, 0.0637, 0], ["La", "2b", 0.5, 0.4429, 0.055], ["Rh", "2a", 0, 0.3404, 0.7173], ["Ir", "2b", 0.5, 0.1583, 0.3343], ["Ge", "2a", 0, 0.3338, 0.3545], ["Ge", "2b", 0.5, 0.1614, 0.7001]], "relaxed_in": "r²SCAN", "starting_structure": "a guess, made by putting other elements into another crystal's structure, and relaxing or resizing it with learned potentials"}, "ground_state": {"method": "r²SCAN", "program": "our DFT code", "energy_above_hull_meV_per_atom": 49, "magnetic_order": "none"}, "notes_on_the_results": {"notes": ["Within 1.5 eV of the Fermi level the density of states, per eV and atom and averaged over about 0.1 eV, is highest (0.98) at −0.65 eV. Within 1.5 eV of the Fermi level it is lowest (0.23) at +1.15 eV."]}, "run_times": {"this_property": ["Our DFT code, r²SCAN single point with density of states (12 atoms, 200 k-points, 1,134-point k-mesh for the density of states): 77 s on 16 vCPUs (AMD EPYC)."]}}